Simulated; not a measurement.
{"property": "local vibrational modes of a defect", "host": "silicon", "formula": "Si", "defect": "an interstitial C paired with an interstitial O", "symbol": "C_i–O_i", "charge": "+1", "space_group_of_the_host": "Fd-3m", "series": ["Local modes of an interstitial C paired with another defect, in silicon", "Local modes of C_i–O_i in silicon, by charge", "Local modes of C_i–O_i(+1) across hosts"], "method": "Every value is calculated by DFT, and not measured, in the plane-wave PAW program VASP 6.6.1, and is in the meta-GGA r²SCAN unless it's under another method's name. The cell has 216 sites, on the lattice of r²SCAN in our DFT code, with one mean-value k-point, a cutoff of 500 eV and the PAW files C_GW_new, O_GW_new and Si. Its charge has a uniform background, and its forces no correction for that. Each run began with a rough one in PBEsol, from neutral atoms, whose mismatch in charge can set off a BRMIX warning there. The form and spin that it starts from were the lowest at this charge in HSE06, in a search of many sites, shapes and spins in our DFT code, on an earlier build, in which this charge is stable for some Fermi levels. That leaves out states whose carrier spreads into the host's bands. Such a search misses a lower form in about 4% of cases. r²SCAN relaxed that start, and moved each light atom (C#1 and O#2) by ±0.02 Å along three axes. The other force constants began as the perfect supercell's in r²SCAN, with guessed springs for new bonds. Those that a local mode needs were then calculated, by further moves along it, until at least 95% of it lay along calculated moves. That analysis is by our own code. To compare methods, r²SCAN, the screened hybrid HSE06 and the GGAs PBEsol and RPBE were each set to relax the defect in a cell of 64 sites with one k-point, and to move it there along the highest of those modes, up to three (only the highest of a degenerate set), allowing for a small change in their shape. All keep that one lattice. Each method's own would change its values. There is no dispersion term, spin–orbit coupling, temperature or zero-point expansion of the lattice.", "lab_check": "For modes of heavier atoms, r²SCAN passed a check against 45 measured lines in semiconductors, with none in an oxide. It found no mode for one. Its harmonic values of the rest were 2.0% off on average and 9% at worst, and its changes between defects in one host were 8% off, with the right sign in 269 of the 270 that were over 3%. HSE06 was about 2% off, and PBEsol and RPBE 3 to 4% too low. Over both H and heavier atoms, 45 isotope shifts were 4.6% off. Most of the measured lines were read in abstracts, reviews and tables, and no mode in a gap of the host's bands was among them.", "known_error": "In four defects in silicon, a 2×2×2 k-mesh changed the local modes in this cell by at most 1.3%. But it changed the two of H beside Pt by 6% and 25%, and H beside Ag didn't converge on it, so a defect with a deep level and a soft bond can be much further off. Harder PAW files at 950 eV changed 115 defects' modes by 0.5% on average and 7% at most. Moving every atom changed three defects' by at most 0.2%. A mode near a band's edge can count as local in one cell and not in another, and one can be missed if it's weakly localised, above all in a gap, or if it lies mostly on a displaced neighbour. Under 1,000 cm⁻¹ HSE06's values, which come from its forces, are now and then rough. ", "definitions": "A local mode here lies outside the perfect crystal's phonon bands (over 1% above their top, or in a gap and 2.5% clear of them), and has at least 30% of its kinetic energy on the light atoms and their neighbours. The defect's other atoms may have modes of their own, which are given apart, and only where they were calculated and lie over 2% above the bands. The point group is that of the atoms within about 3 Å of the defect, to 0.05 Å. Modes that it makes degenerate are given as one, at their mean, since the cell's shape and its k-points can split them, and can lower the point group too. Wavenumbers are harmonic unless they're called anharmonic, and are for each element's commonest isotope. Whether a mode shows in infrared absorption or Raman scattering isn't calculated. A light atom's force constants and own wavenumbers are with every other atom held, along its three principal axes, and aren't lines of a spectrum. Its quartiles are those of the wavenumbers among which its kinetic energy along that axis is shared once all atoms move. Inside the host's bands these are rough, since they rest mostly on the perfect crystal's force constants, and are no sharp lines. A small v is a vacancy.", "structure_in_r²SCAN": {"shape": "One C lies between the sites, with 3 Si at 1.79 to 1.81 Å. One O lies between the sites, with 3 Si at 1.76 to 1.85 Å. Those two atoms are 2.53 Å apart. Of the host's other atoms, these have drawn apart: Si–Si from 2.36 to 3.22 Å and Si–Si from 2.36 to 3.21 Å.", "point_group": "Cs", "atoms_Å": {"C#1": "0.000 0.000 0.000", "O#2": "-1.670 -1.673 -0.900", "Si#3": "-2.866 -2.867 -1.403", "Si#4": "-1.174 -1.174 0.730", "Si#5": "-0.476 -0.477 -1.656", "Si#6": "1.228 1.228 0.484"}, "largest_force_left_eV/Å": 0.005}, "electrons_in_r²SCAN": {"net_spin_μB": 1, "moments_in_the_atoms'_spheres_μB": {"C#1": 0.3}, "least_gap_within_one_spin_at_the_k_point_eV": 0.53, "energies_of_other_net_spins_above_it_unrelaxed_with_64_sites_and_one_k_point_eV": {"3 μB": 1.28}}, "top_of_the_host's_phonon_bands_in_r²SCAN": "519 cm⁻¹, from the force constants of a perfect cell of 216 sites.", "local_modes": [{"r²SCAN_wavenumber_cm⁻¹": 1067, "degeneracy": 1, "lies": "105% above the host's phonon bands", "shares_of_its_kinetic_energy": {"C#1": 0.84, "Si#6": 0.07, "Si#5": 0.03, "O#2": 0.03, "Si#4": 0.02}, "moves_for_a_longest_of_1": {"C#1": "-0.66 -0.66 -0.35", "O#2": "0.10 0.10 0.05", "Si#4": "0.07 0.07 -0.04", "Si#5": "0.04 0.04 0.11", "Si#6": "0.13 0.13 0.05"}, "changes_of_bonds_with_those_moves": {"C#1–Si#5": -0.8, "C#1–Si#6": 1.19, "C#1–Si#4": -0.83, "O#2–Si#3": 0.18, "O#2–Si#5": -0.1}, "direction_of_C#1's_move": "15° from a ⟨111⟩ direction", "isotopes_in_r²SCAN": [{"change": "¹³C in place of ¹²C at C#1", "wavenumber_cm⁻¹": 1031, "shift_cm⁻¹": -35.3}, {"change": "¹⁸O in place of ¹⁶O at O#2", "wavenumber_cm⁻¹": 1065, "shift_cm⁻¹": -1.5}, {"change": "³⁰Si in place of ²⁸Si at Si#6", "wavenumber_cm⁻¹": 1064, "shift_cm⁻¹": -2.6}], "by_method_with_64_sites_and_one_k_point_cm⁻¹": {"r²SCAN": 1069, "HSE06": 1073, "PBEsol": 1058, "RPBE": 1052}, "methods'_range_as_%_of_their_mean": 2.0}, {"r²SCAN_wavenumber_cm⁻¹": 802, "degeneracy": 1, "lies": "54% above the host's phonon bands", "shares_of_its_kinetic_energy": {"C#1": 0.71, "Si#5": 0.19, "Si#4": 0.08}, "moves_for_a_longest_of_1": {"C#1": "-0.25 -0.25 0.94", "O#2": "0.05 0.06 0.09", "Si#4": "0.13 0.13 -0.12", "Si#5": "-0.07 -0.07 -0.32"}, "changes_of_bonds_with_those_moves": {"C#1–Si#5": 1.08, "C#1–Si#6": 0.12, "C#1–Si#4": -0.91, "O#2–Si#3": 0.12, "O#2–Si#4": -0.14}, "direction_of_C#1's_move": "20° from a ⟨100⟩ direction", "isotopes_in_r²SCAN": [{"change": "¹³C in place of ¹²C at C#1", "wavenumber_cm⁻¹": 780, "shift_cm⁻¹": -22.1}, {"change": "³⁰Si in place of ²⁸Si at Si#5", "wavenumber_cm⁻¹": 797, "shift_cm⁻¹": -5.0}], "by_method_with_64_sites_and_one_k_point_cm⁻¹": {"r²SCAN": 797, "HSE06": 796, "PBEsol": 778, "RPBE": 779}, "methods'_range_as_%_of_their_mean": 2.3}, {"r²SCAN_wavenumber_cm⁻¹": 726, "degeneracy": 1, "lies": "40% above the host's phonon bands", "shares_of_its_kinetic_energy": {"O#2": 0.82, "Si#3": 0.07, "Si#4": 0.06, "C#1": 0.02}, "moves_for_a_longest_of_1": {"C#1": "0.13 0.13 -0.08", "O#2": "0.60 0.60 0.54", "Si#3": "-0.15 -0.15 -0.08", "Si#4": "-0.12 -0.12 -0.13", "Si#5": "-0.05 -0.05 -0.01", "Si#6": "-0.06 -0.06 -0.02"}, "changes_of_bonds_with_those_moves": {"C#1–Si#6": -0.23, "C#1–Si#4": 0.3, "O#2–Si#3": 1.19, "O#2–Si#4": -1.01, "O#2–Si#5": -0.61}, "direction_of_O#2's_move": "3° from a ⟨111⟩ direction", "isotopes_in_r²SCAN": [{"change": "¹³C in place of ¹²C at C#1", "wavenumber_cm⁻¹": 725, "shift_cm⁻¹": -0.8}, {"change": "¹⁸O in place of ¹⁶O at O#2", "wavenumber_cm⁻¹": 692, "shift_cm⁻¹": -34.1}], "by_method_with_64_sites_and_one_k_point_cm⁻¹": {"r²SCAN": 739, "HSE06": 744, "PBEsol": 718, "RPBE": 709}, "methods'_range_as_%_of_their_mean": 4.7}, {"r²SCAN_wavenumber_cm⁻¹": 566, "degeneracy": 1, "lies": "9% above the host's phonon bands", "shares_of_its_kinetic_energy": {"Si#4": 0.44, "O#2": 0.2, "Si#5": 0.12, "Si#3": 0.09}, "moves_for_a_longest_of_1": {"C#1": "-0.07 -0.07 -0.02", "O#2": "0.37 0.37 -0.73", "Si#3": "-0.32 -0.32 0.03", "Si#4": "-0.15 -0.16 0.98", "Si#5": "0.11 0.10 -0.49", "Si#6": "0.12 0.11 0.01"}, "changes_of_bonds_with_those_moves": {"C#1–Si#5": 0.35, "C#1–Si#6": 0.25, "C#1–Si#4": 0.51, "O#2–Si#3": 0.71, "O#2–Si#4": 1.27, "O#2–Si#5": -0.43}, "direction_of_O#2's_move": "19° from a ⟨111⟩ direction", "isotopes_in_r²SCAN": [{"change": "¹⁸O in place of ¹⁶O at O#2", "wavenumber_cm⁻¹": 561, "shift_cm⁻¹": -5.4}, {"change": "³⁰Si in place of ²⁸Si at Si#4", "wavenumber_cm⁻¹": 558, "shift_cm⁻¹": -8.3}]}], "light_atoms_in_r²SCAN": [{"atom": "C#1", "neighbours_Å": {"Si#5": 1.788, "Si#6": 1.802, "Si#4": 1.813}, "principal_axes": [{"axis": "-0.66 -0.66 -0.34", "force_constant_eV/Å²": 43.2, "own_wavenumber_cm⁻¹": 989, "quartiles_cm⁻¹": [1070, 1070, 1070]}, {"axis": "-0.24 -0.24 0.94", "force_constant_eV/Å²": 21.3, "own_wavenumber_cm⁻¹": 696, "quartiles_cm⁻¹": [430, 800, 800]}, {"axis": "-0.71 0.71 0.00", "force_constant_eV/Å²": 4.41, "own_wavenumber_cm⁻¹": 316, "quartiles_cm⁻¹": [290, 310, 350]}]}, {"atom": "O#2", "neighbours_Å": {"Si#3": 1.763, "Si#4": 1.775, "Si#5": 1.851}, "principal_axes": [{"axis": "-0.61 -0.61 -0.52", "force_constant_eV/Å²": 28.1, "own_wavenumber_cm⁻¹": 691, "quartiles_cm⁻¹": [730, 730, 730]}, {"axis": "-0.37 -0.37 0.86", "force_constant_eV/Å²": 12.0, "own_wavenumber_cm⁻¹": 452, "quartiles_cm⁻¹": [410, 470, 510]}, {"axis": "-0.71 0.71 0.00", "force_constant_eV/Å²": 4.38, "own_wavenumber_cm⁻¹": 273, "quartiles_cm⁻¹": [220, 270, 310]}]}], "bonds_by_method_with_64_sites_and_one_k_point_Å": {"mean from C#1 to Si#5, Si#6 and Si#4": {"r²SCAN": 1.801, "HSE06": 1.803, "PBEsol": 1.802, "RPBE": 1.807}, "mean from O#2 to Si#3 and Si#4": {"r²SCAN": 1.764, "HSE06": 1.762, "PBEsol": 1.773, "RPBE": 1.781}}, "host_crystal": {"primitive_cell_Å": ["0.0000 2.7221 -2.7221", "-2.7221 -2.7221 0.0000", "0.0000 2.7221 2.7221"], "supercell_matrices": {"216 sites": [[-3, -6, -3], [-3, 0, 3], [-3, 0, -3]], "64 sites": [[-2, -4, -2], [-2, 0, 2], [-2, 0, -2]]}}, "run_times": ["r²SCAN relaxation, force constants and local modes, in VASP, in the main cell (218 atoms): 12,301 s on 32 vCPUs (AMD EPYC).", "r²SCAN relaxation and displacements, in VASP, in the small cell (66 atoms): 712 s on 16 vCPUs (AMD EPYC).", "HSE06 relaxation and displacements, in VASP, in the small cell (66 atoms): 1,308 s on 32 vCPUs (AMD EPYC).", "PBEsol relaxation and displacements, in VASP, in the small cell (66 atoms): 297 s on 16 vCPUs (AMD EPYC).", "RPBE relaxation and displacements, in VASP, in the small cell (66 atoms): 425 s on 16 vCPUs (AMD EPYC).", "r²SCAN single point at another spin, in VASP, in the small cell (66 atoms): 70 s on 16 vCPUs (AMD EPYC)."]}